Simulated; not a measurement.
{"series": "A film of polar (Pca2₁) Hf₀.₅Zr₀.₅O₂ (001), 8 cation planes thick, at the polar bulk's lattice, between Ti-ended TiB₂(0001) electrodes, polarised upwards, with one O moved from the film's outermost layer into the electrode", "what_changes": "the defect's depth, from the bottom", "about": "These values are gathered from the members' own records, and the series may have further members that aren't given here. A pair of members is compared in the methods that have both. The methods disagree on it if two put it in opposite orders, each by more than any stated margin, and it's otherwise too close to tell if one is within that margin. Signs are counted likewise. A percentage is null where the mean size is within the margin. Agreement between methods doesn't show that they're right.", "quantities": [{"quantity": "the energy to make the defect, in eV", "methods_and_checks": ["Each is a shorted, periodic stack at 0 K, relaxed in r²SCAN+rVV10 in VASP from one domain, with interfaces that the learned potential PET-MAD proposed. The other methods are single points on that structure. The electrodes are strained onto the film, by amounts and in cells that can differ between members. An alloy is one ordered arrangement. A stack with an electrode of pure Fe, Co or Ni has collinear spin, and any other has no spin, even if it's magnetic. A defect can trade electrons with the electrodes, and a charged one is then a sheet of charge, which can cost more than a dilute one would. Against measurements of which electrode takes more oxygen from Hf₀.₅Zr₀.₅O₂, three of four pairs are in the right order, which just misses our mark. TiN rightly comes before RuO₂, Mo and Pt, but W wrongly comes after Pt, by 0.3 eV (9%). Faces of nearly the same energy can have very different barriers, and the search can miss a lower one. Between HfO₂, Hf₀.₅Zr₀.₅O₂ and ZrO₂ on one electrode, beyond the usual shift between those films, 30% of the barriers differed by over 0.25 eV (14% of their mean), and the worst by 2.5 eV, which can reverse the change on switching. So such a difference may come from the face that was found, and not from the film or electrode."], "members": [{"member": "at the bottom face", "note": "There is one in 79 Å², and the emptied site is -1.6 Å above the bottom cation plane and the atom is -5.5 Å above the bottom cation plane. It has doubts on carriers that may spill into the film in r²SCAN+rVV10, a barrier that electrons in the film probably pin and a change in the film itself.", "r²SCAN+rVV10": 7.54, "PBEsol": 7.19, "LDA": 7.09, "RPBE": 7.32}, {"member": "at the top face", "note": "There is one in 79 Å², and the emptied site is 16.4 Å above the bottom cation plane and the atom is 22.7 Å above the bottom cation plane. It has doubts on carriers that may spill into the film in r²SCAN+rVV10, a barrier that electrons in the film probably pin and a change in the film itself.", "r²SCAN+rVV10": 6.74, "PBEsol": 6.31, "LDA": 6.23, "RPBE": 6.4}], "agreement": {"margin": 0.05, "all methods": {"on_each_member's_sign": {"agree": 2, "disagree": 0}, "on_each_pair's_order": {"agree": 1, "disagree": 0}}, "PBEsol against r²SCAN+rVV10": {"on_each_member's_sign": {"agree": 2, "disagree": 0}, "on_each_pair's_order": {"agree": 1, "disagree": 0}, "mean_difference": -0.39, "mean_absolute_difference_as_percent_of_the_mean_size": 5.5, "mean_absolute_difference_in_changes_between_members_as_percent_of_their_mean_size": 10.0}, "LDA against r²SCAN+rVV10": {"on_each_member's_sign": {"agree": 2, "disagree": 0}, "on_each_pair's_order": {"agree": 1, "disagree": 0}, "mean_difference": -0.48, "mean_absolute_difference_as_percent_of_the_mean_size": 6.7, "mean_absolute_difference_in_changes_between_members_as_percent_of_their_mean_size": 7.5}, "RPBE against r²SCAN+rVV10": {"on_each_member's_sign": {"agree": 2, "disagree": 0}, "on_each_pair's_order": {"agree": 1, "disagree": 0}, "mean_difference": -0.28, "mean_absolute_difference_as_percent_of_the_mean_size": 3.9, "mean_absolute_difference_in_changes_between_members_as_percent_of_their_mean_size": 15.0}}}]}